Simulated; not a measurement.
{"formula": "HfNi6Ga6", "space_group": "Immm", "property": "plasma frequency and Fermi velocity", "method": {"name": "r²SCAN", "program": "The DFT code and BoltzTraP2 26.3.1", "known_error": "In our tests on 28 metals, its plasma frequencies missed the measured ones by 13% in the median and were mostly too high, most of all in the magnets Fe and FeSn, at 1.7 and 2.6 times the measured."}, "notes": ["BoltzTraP2 interpolated the bands from 4508 irreducible k-points. The sums over the Fermi surface are at 300 K, without spin–orbit coupling. The plasma frequency is Drude's, unscreened. All electrons are taken to have one mean free path λ, which isn't calculated. Correlations that make electrons heavier are left out.", "These are the figures of the magnetic order that is given, and can change much with that order."], "caution": "The crystal's structure or ground state is in some doubt; see the notes after the results.", "values": {"plasma_frequency_eV": 3.45, "rms_fermi_velocity_1e5_m_per_s": 3.31, "resistivity_times_mean_free_path_1e-16_ohm_m2": 15.7, "lowest_plasma_frequency_eV": 2.59, "highest_plasma_frequency_eV": 4.67, "resistivity_times_mean_free_path_along_best_axis_1e-16_ohm_m2": 9.83, "resistivity_times_mean_free_path_along_worst_axis_1e-16_ohm_m2": 23.0, "spin_polarisation_of_current_percent": 0}, "structure": {"cell": {"a": 4.924, "b": 8.066, "c": 8.494}, "sites": [["Hf", "2a", 0, 0, 0], ["Ni", "4h", 0, 0.262, 0.5], ["Ni", "8k", 0.25, 0.25, 0.25], ["Ga", "4g", 0, 0.3395, 0], ["Ga", "4i", 0, 0, 0.3424], ["Ga", "4j", 0.5, 0, 0.1794]], "relaxed_in": "r²SCAN", "starting_structure": "a guess, made by putting other elements into another crystal's structure, and relaxing or resizing it with learned potentials"}, "ground_state": {"method": "r²SCAN", "program": "dft", "energy_above_hull_meV_per_atom": 40, "magnetic_order": "ferromagnetic", "kind_of_order_is_decided_in_this_method": false}, "notes_on_the_results": {"notes": ["The plasma frequency is 4.67 eV along b, 2.68 along a and 2.59 along c, with a root mean square of 3.45.", "The resistivity times λ is 9.83 × 10⁻¹⁶ Ω m² along b, 21.5 along a and 23.0 along c, with a harmonic mean of 15.7.", "The mean plasma frequency is 2.44 eV for the majority spin and 2.44 eV for the minority spin, which add in squares. In these sums the two spins have 0.34 and 0.20 states per eV and atom, with root-mean-square velocities of 2.94 and 3.86 × 10⁵ m/s. With one relaxation time, the current's spin polarisation is 0%.", "The remaining notes are on the crystal's structure and ground state.", "The magnetic order is undecided, since the lowest states are too close to rank with confidence. DFT often gives a metal weak moments that the real one lacks, so this one's may not be real."]}, "run_times": {"this_property": ["r²SCAN single point with band energies, 20 runs (13 atoms, 540 k-points, spin-polarised): from 22 s (bands at 89 k-points) to 1.9 min (bands at 265 k-points) on 16 vCPUs, summing to 23 min.", "BoltzTraP2, band interpolation and Boltzmann transport, 4 runs (13 atoms, 15 bands): from 5 s (89 irreducible k-points) to 17 s (1,408 irreducible k-points) on 4 vCPUs (AMD EPYC), summing to 37 s.", "BoltzTraP2, band interpolation and Boltzmann transport (13 atoms, 15 bands, 4,508 irreducible k-points): 83 s on 32 vCPUs (AMD EPYC).", "Together these used 6.8 vCPU-hours."]}}